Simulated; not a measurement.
{"material": "Pm-3n Mo₃Si(111) on P-3m1 SrZn₂P₂(0001)", "family": "metals on semiconductors and insulators", "design": {"substrate": "SrZn2P2", "film": "Mo3Si", "fit": 1}, "method": "One abrupt interface between two stoichiometric slabs in vacuum, at 0 K, with the film strained to the substrate. Indices are on the axes of each space group's standard setting. Each crystal was relaxed beforehand in r²SCAN+rVV10 in VASP. The learned potential PET-MAD ranked its faces and endings, and with D3 chose the arrangement, and but for magnetic metals and some other magnets set the film's thinning and inner displacements and each slab's far face, which DFT holds as they are. r²SCAN+rVV10 in our DFT code (PAW, 480 eV, dipole correction) relaxed up to 6 Å on each side of the interface, and the same atoms of each slab alone, for up to three pairs of endings. The values are those of the pair with the highest work of separation less the cost of its two cuts, which is the potential's less what the bare slabs gain in DFT. Band edges are those of the unstrained bulk crystals in HSE06, plus any spin–orbit shift from r²SCAN in VASP, lined up by the atoms' potentials in each slab's middle, and followed to the interface along any field there.", "check_against_measurements": {"summary": "The barriers were compared with published measurements on 249 pairs, whatever face was measured and with a pair's two barriers related by its measured gap, and were 0.45 eV off for electrons and 0.53 for holes (root mean square), with the largest misses on wide gaps. Their differences between two substrates under one metal beat predicting none, though for electrons only narrowly without the gaps of over 5 eV, but those between two metals on one substrate didn't: they were 0.44 eV off against 0.38, though 70% of those measured at 0.2 eV or more had the right sign. The works were compared with those of 62 pairs, mostly from liquid drops on ceramics or glass and then raised by 28% (the median by which the solid metals' calculated surface energies exceed their liquids' measured surface tensions), and were 0.76 J/m² too high on average, most of all on nitrides, SiC and diamond, and their differences were worse than predicting none (1.04 against 0.54 J/m²). The dipole is unchecked. Where two metals' barriers were calculated to differ by 0.65 eV or more, the measured difference was typically a third of that, so a ranking of metals is the calculation's, and may not hold in real contacts. The 25 electron barriers that were calculated at 0.6 eV or less, with 1.5 eV or more for holes, were 0.5 eV too low on average. About a fifth of the library was added after this comparison: most of its magnets, ordered alloys and semimetals, every crystal of over 24 atoms, and those with Pr, Nd or a noble gas. Eleven electron barriers with those metals, seven of them Cr's, were then 0.77 eV off, or 0.43 without Cr on BN, which was 2.2 eV too low. Three more were stopped unfinished.", "properties": {"electron barrier": {"bar": "missed, with an error in a change of substrate of 0.63 eV, against a bar of 0.40 and 1.31 for predicting no change", "least_change_taken_as_resolved": "0.65 eV"}, "hole barrier": {"bar": "missed, with an error in a change of substrate of 0.80 eV, against a bar of 0.40 and 1.71 for predicting no change", "least_change_taken_as_resolved": "0.8 eV"}}, "failed": {"a barrier's change between two metals on one substrate": "an error of 0.44 eV, against a bar of 0.40 and 0.38 for predicting no change", "work of separation": "an error in a change of 1.04 J/m², against a bar of 0.45 and 0.54 for predicting no change"}}, "known_limit": "Against measurements of liquid metals on crystals with a gap, this method's works of separation did worse than predicting no change. They are those of ideal, clean faces, and can be many times the measured ones, above all on diamond, SiC and nitrides.", "warnings": ["Nothing tests how far the two crystals would react in time, or whether this interface could be grown. Other faces, endings or oxygen contents can give very different values."], "substrate": {"formula": "SrZn2P2", "space_group": "P-3m1", "lattice_lengths_A": [4.068, 4.068, 7.079], "face": "(0001)", "cells_in_the_ending": 1, "outer_planes_before_relaxing": "Zn, P at 0.7 Å, Sr at 2.6 Å", "on_the_relaxed_bare_face": "each element's outermost atom lies at a depth of 0.0 Å for Zn, 0.3 Å for P and 2.4 Å for Sr", "hse06_gap_eV": 1.45, "r2scan_rvv10_gap_without_spin_orbit_coupling_eV": 1.05, "spin_orbit_coupling_included": true, "bare_ionisation_energy_eV": 5.01, "bare_electron_affinity_eV": 3.56}, "film": {"formula": "Mo3Si", "space_group": "Pm-3n", "lattice_lengths_A": [4.884, 4.884, 4.884], "face": "(111)", "cells_in_the_ending": 1, "outer_planes_before_relaxing": "Mo₃, Si at 0.7 Å, Mo₃ at 1.4 Å, Si at 2.1 Å", "on_the_relaxed_bare_face": "each element's outermost atom lies at a depth of 0.0 Å for Mo and 0.5 Å for Si", "note": "The lattice lengths are the unstrained crystal's, and the bare levels the strained film's.", "bare_work_function_eV": 4.02}, "fit": "1 cell of Mo₃Si(111) on 3 of SrZn₂P₂(0001), with [10-1] along [1-100], in 43.0 Å² and 96 atoms; the film is strained by +2.0% and +2.0% in the plane and −1.3% along its normal", "values": {"electron_barrier_eV": 0.64, "hole_barrier_eV": 0.8, "work_of_separation_J_per_m2": 3.12, "shortest_distance_across_A": 2.45, "interface_dipole_eV": -0.19}, "standard_errors": {}, "definitions": {"electron_barrier_eV": "The substrate's conduction edge less the Fermi level.", "hole_barrier_eV": "The Fermi level less the substrate's valence edge.", "work_of_separation_J_per_m2": "The energy to part the interface into two relaxed slabs, with the film still strained.", "shortest_distance_across_A": "The shortest distance between an atom of the substrate and one of the film.", "interface_dipole_eV": "How far joining raises the film's levels against the substrate's, from where a common vacuum level puts them."}, "search": ["the learned potential PET-MAD, with D3's dispersion, relaxed 32 placings of 2 pairs of endings, and has a work of separation of 3.10 J/m² for this one", "SrZn₂P₂ ends, before relaxing and in one cell of its face, in Zn, P at 0.7 Å, Sr at 2.6 Å", "Mo₃Si ends, before relaxing and in one cell of its face, in Mo₃, Si at 0.7 Å, Mo₃ at 1.4 Å, Si at 2.1 Å"], "other_endings": ["in the same DFT with Mo₃Si ending in Si, Mo₃ at 0.7 Å, Si at 1.4 Å, Mo₃ at 2.1 Å, which ranks 0.81 J/m² behind: electron barrier 0.62 eV, hole barrier 0.83 eV, dipole +0.17 eV and work of separation 2.33 J/m², with a bare work function of 4.35 eV for Mo₃Si and Mo–P nearest across (its joined cell's furthest atom, of Si, moved 0.45 Å)"], "bonding": "shortest distance across 2.45 Å (Mo–P, the film's atom first); contacts within 1.17 times their covalent radii and 0.7 Å of both atoms' shortest: Mo–P 7.0 per nm² at 2.45–2.46 Å, Si–Zn 2.3 per nm² at 2.48 Å, Mo–Zn 27.9 per nm² at 2.69–3.09 Å", "structure": {"cell_A": [[0.0, 7.046, 0.0], [-6.102, -3.523, 0.0], [0.0, 0.0, 53.76]], "symbols": "Zn P Sr P Zn Zn P Sr P Zn Zn P Sr P Zn Zn P Sr P Zn Zn P Sr P Zn Zn P Sr P Zn Zn P Sr P Zn Zn P Sr P Zn Zn P Sr P Zn Zn P Sr P Zn Zn P Sr P Zn Zn P Sr P Zn Si Mo Mo Mo Si Mo Mo Mo Si Mo Mo Mo Si Mo Mo Mo Si Mo Mo Mo Si Mo Mo Mo Si Mo Mo Mo Si Mo Mo Mo Si Mo Mo Mo", "substrate_atoms": 60, "positions_from_the_learned_potential_A": [[-2.04, 1.18, 7.16], [-4.07, 2.35, 7.51], [-4.07, 0.0, 9.57], [-2.03, 1.17, 11.51], [-4.07, 2.35, 12.17], [-2.03, 1.17, 14.01], [-4.07, 2.35, 14.68], [-4.07, 0.0, 16.63], [-2.03, 1.17, 18.58], [-4.07, 2.35, 19.25], [-2.03, 1.17, 21.09], [-4.07, 2.35, 21.76], [-4.07, 0.0, 23.71], [-2.03, 1.17, 25.66], [-4.07, 2.35, 26.33], [-2.03, 1.17, 28.17], [-4.07, 2.35, 28.84], [-4.05, -0.0, 30.77], [-2.04, 1.15, 32.75], [-4.07, 2.35, 33.41], [-4.07, -2.35, 7.16], [-0.0, 2.35, 7.51], [-0.0, 0.0, 9.57], [-4.07, -2.35, 11.51], [-0.0, 2.35, 12.17], [-4.07, -2.35, 14.01], [-0.0, 2.35, 14.68], [0.0, 0.0, 16.63], [-4.07, -2.35, 18.58], [-0.0, 2.35, 19.25], [-4.07, -2.35, 21.09], [-0.0, 2.35, 21.76], [0.0, 0.0, 23.71], [-4.07, -2.35, 25.66], [-0.0, 2.35, 26.33], [-4.07, -2.35, 28.17], [-6.1, -1.18, 28.84], [-0.01, 7.02, 30.77], [-4.04, 4.7, 32.75], [-6.1, -1.18, 33.0], [-0.0, 4.7, 7.16], [-2.04, -1.17, 7.51], [-2.04, 3.52, 9.57], [-0.0, 4.7, 11.51], [-2.03, 5.87, 12.17], [-0.0, 4.7, 14.01], [-2.03, 5.87, 14.68], [-2.03, 3.52, 16.63], [-0.0, 4.7, 18.58], [-2.03, 5.87, 19.25], [-0.0, 4.7, 21.09], [-2.03, 5.87, 21.76], [-2.03, 3.52, 23.71], [-0.0, 4.7, 25.66], [-2.03, 5.87, 26.33], [-0.0, 4.7, 28.17], [-2.03, 5.87, 28.84], [-2.05, 3.54, 30.77], [-0.02, 4.71, 32.75], [-2.04, 5.86, 34.13], [-2.04, 5.87, 46.6], [-5.53, 1.36, 45.98], [-4.19, 4.06, 45.97], [-2.51, 1.57, 45.99], [-0.02, 2.34, 45.36], [-0.45, 6.69, 44.76], [-2.12, 4.07, 44.77], [-3.56, -0.22, 44.77], [-4.08, 2.33, 43.99], [-1.52, 1.45, 43.34], [-0.02, 4.09, 43.35], [-4.59, -2.06, 43.35], [-2.05, 5.86, 42.68], [-2.54, 3.21, 41.96], [-4.08, 0.57, 41.96], [-5.6, 3.23, 41.97], [-0.01, 2.34, 41.27], [-3.57, 4.98, 40.58], [-2.04, 0.57, 40.58], [-0.52, 4.98, 40.58], [-4.07, 2.34, 39.9], [-4.58, -0.3, 39.19], [-0.01, 0.57, 39.19], [-1.54, 3.22, 39.19], [-2.04, 5.86, 38.48], [-5.61, 1.48, 37.82], [-4.05, 4.1, 37.83], [-2.56, 1.44, 37.82], [-0.0, 2.34, 37.17], [-0.57, -0.22, 36.42], [-1.94, 4.11, 36.42], [-3.61, -0.39, 36.42], [-4.07, 2.34, 35.89], [-1.56, 1.67, 35.09], [-5.91, 0.5, 35.09], [-4.75, -2.2, 35.09]], "relaxed_positions_A": [[-2.04, 1.18, 7.16], [-4.07, 2.35, 7.51], [-4.07, 0.0, 9.57], [-2.03, 1.17, 11.51], [-4.07, 2.35, 12.17], [-2.03, 1.17, 14.01], [-4.07, 2.35, 14.68], [-4.07, 0.0, 16.63], [-2.03, 1.17, 18.58], [-4.07, 2.35, 19.25], [-2.03, 1.17, 21.09], [-4.07, 2.35, 21.76], [-4.07, 0.0, 23.71], [-2.03, 1.17, 25.66], [-4.07, 2.35, 26.33], [-2.03, 1.17, 28.17], [-4.07, 2.35, 28.84], [-4.05, -0.0, 30.78], [-2.05, 1.14, 32.77], [-4.07, 2.34, 33.44], [-4.07, -2.35, 7.16], [-0.0, 2.35, 7.51], [-0.0, 0.0, 9.57], [-4.07, -2.35, 11.51], [0.0, 2.35, 12.17], [-4.07, -2.35, 14.01], [0.0, 2.35, 14.68], [0.0, 0.0, 16.63], [-4.07, -2.35, 18.58], [0.0, 2.35, 19.25], [-4.07, -2.35, 21.09], [0.0, 2.35, 21.76], [0.0, 0.0, 23.71], [-4.07, -2.35, 25.66], [0.0, 2.35, 26.33], [-4.07, -2.35, 28.17], [-6.1, -1.17, 28.83], [-0.01, 7.03, 30.78], [-4.04, 4.69, 32.77], [-6.1, -1.18, 33.06], [-0.0, 4.7, 7.16], [-2.04, -1.17, 7.51], [-2.04, 3.52, 9.57], [-0.0, 4.7, 11.51], [-2.03, 5.87, 12.17], [0.0, 4.7, 14.01], [-2.03, 5.87, 14.68], [-2.03, 3.52, 16.63], [0.0, 4.7, 18.58], [-2.03, 5.87, 19.25], [0.0, 4.7, 21.09], [-2.03, 5.87, 21.76], [-2.03, 3.52, 23.71], [0.0, 4.7, 25.66], [-2.03, 5.87, 26.33], [0.0, 4.7, 28.17], [-2.03, 5.87, 28.84], [-2.04, 3.53, 30.78], [-0.02, 4.72, 32.77], [-2.03, 5.87, 34.16], [-2.03, 5.87, 46.64], [-5.53, 1.37, 46.02], [-4.19, 4.07, 46.01], [-2.51, 1.57, 46.02], [-0.01, 2.34, 45.4], [-0.45, 6.69, 44.8], [-2.12, 4.07, 44.8], [-3.55, -0.22, 44.81], [-4.07, 2.34, 44.03], [-1.52, 1.46, 43.38], [-0.01, 4.09, 43.38], [-4.58, -2.05, 43.39], [-2.04, 5.86, 42.71], [-2.54, 3.22, 42.0], [-4.08, 0.57, 42.0], [-5.6, 3.23, 42.0], [-0.01, 2.34, 41.31], [-3.56, 4.98, 40.61], [-2.04, 0.58, 40.61], [-0.52, 4.99, 40.62], [-4.07, 2.34, 39.95], [-4.57, -0.29, 39.23], [-0.0, 0.57, 39.23], [-1.54, 3.22, 39.23], [-2.04, 5.86, 38.52], [-5.6, 1.49, 37.87], [-4.05, 4.08, 37.87], [-2.58, 1.45, 37.87], [-0.0, 2.35, 37.21], [-0.6, -0.2, 36.45], [-1.9, 4.14, 36.45], [-3.61, -0.43, 36.45], [-4.07, 2.34, 35.92], [-1.58, 1.64, 35.12], [-5.93, 0.54, 35.12], [-4.71, -2.19, 35.13]], "largest_force_eV_per_A": 0.018}, "run_times": ["structure search with the learned potential PET-MAD and D3 (96 atoms): 133 s on 16 vCPUs (AMD EPYC).", "r²SCAN+rVV10 potentials and edges of a bulk crystal in our DFT code (5 atoms): 5 s on 16 vCPUs (AMD EPYC).", "HSE06 band edges of a bulk crystal in our DFT code (5 atoms): 10 s on 16 vCPUs (Intel Xeon).", "r²SCAN+rVV10 relaxation of a slab in our DFT code, 5 runs (36 to 96 atoms): 38 to 465 s each on 16 vCPUs (AMD EPYC, Intel Xeon).", "r²SCAN+rVV10 single point of a slab in our DFT code, 5 runs (36 to 96 atoms): 56 to 565 s each on 16 vCPUs (Intel Xeon)."]}